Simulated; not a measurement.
{"material": "P2/c GdTaO₄(001) on Amm2 BaTiO₃(010)", "family": "junctions of semiconductors and insulators", "design": {"substrate": "BaTiO3 Amm2", "film": "GdTaO4", "fit": 1}, "method": "One abrupt interface between two stoichiometric slabs in vacuum, at 0 K, with the film strained to the substrate. Indices are on the axes of each space group's standard setting. Each crystal was relaxed beforehand in r²SCAN+rVV10 in VASP. The learned potential PET-MAD ranked its faces and endings, and with D3 chose the arrangement, and but for magnetic metals and some other magnets set the film's thinning and inner displacements and each slab's far face, which DFT holds as they are. r²SCAN+rVV10 in our DFT code (PAW, 480 eV, dipole correction) relaxed up to 6 Å on each side of the interface, and the same atoms of each slab alone, for up to three pairs of endings. The values are those of the pair with the highest work of separation less the cost of its two cuts, which is the potential's less what the bare slabs gain in DFT. Band edges are those of the unstrained bulk crystals in HSE06, plus any spin–orbit shift from r²SCAN in VASP, lined up by the atoms' potentials in each slab's middle, and followed to the interface along any field there.", "check_against_measurements": {"summary": "The valence offsets were compared with published measurements on 103 pairs, whatever face was measured, and the conduction offsets on 40, many of them derived from measured gaps. They were 0.91 and 0.93 eV off (root mean square). Half of the valence offsets were within 0.38 eV, but 19 missed by over 1 eV, and the worst by 3.9 eV. Sorted afterwards, those with a face that is said to be made neutral by a partly filled plane, or with a warning of a field, did no better than predicting no change, and those with a gap of over 6 eV were about 1.2 eV off. The work and the dipole are unchecked. About a fifth of the library was added after this comparison: most of its magnets, ordered alloys and semimetals, every crystal of over 24 atoms, and those with Pr, Nd or a noble gas.", "properties": {"valence offset": {"bar": "missed, with a mean error in a change of 0.92 eV, against a bar of 0.35 and 1.76 for predicting no change", "least_change_taken_as_resolved": "0.95 eV"}, "conduction offset": {"bar": "missed, with a mean error in a change of 0.70 eV, against a bar of 0.35 and 1.42 for predicting no change", "least_change_taken_as_resolved": "0.95 eV"}}}, "known_limit": "Where our DFT code holds a lanthanide's 4f shell in the core, it uses pslibrary's PAW files with an added f projector. That projector was set by agreement with VASP, so a repeat in VASP isn't wholly independent.", "warnings": ["The 4f electrons of Gd are held in the core, as for a trivalent atom, by pslibrary's PAW files with an added f projector that was set by agreement with VASP.", "Nothing tests how far the two crystals would react in time, or whether this interface could be grown. Other faces, endings or oxygen contents can give very different values."], "caution": "Some of these results are doubtful; see the notes after them.", "substrate": {"formula": "BaTiO3", "space_group": "Amm2", "lattice_lengths_A": [3.972, 5.668, 5.683], "face": "(010)", "cells_in_the_ending": 1, "outer_planes_before_relaxing": "O, BaTiO at 1.4 Å, O₂ at 2.8 Å (the cut goes through a plane of O₂, and leaves it partly filled, with O)", "on_the_relaxed_bare_face": "each element's outermost atom lies at a depth of 0.0 Å for O, 1.1 Å for Ba and 1.2 Å for Ti", "hse06_gap_eV": 3.52, "r2scan_rvv10_gap_without_spin_orbit_coupling_eV": 2.44, "spin_orbit_coupling_included": true, "bare_ionisation_energy_eV": 6.99, "bare_electron_affinity_eV": 3.47}, "film": {"formula": "GdTaO4", "space_group": "P2/c", "lattice_lengths_A": [5.141, 5.462, 5.326], "face": "(001)", "cells_in_the_ending": 1, "outer_planes_before_relaxing": "O, O at 0.5 Å, GdTa at 1.3 Å, O at 2.1 Å (the cut goes through a plane of O₂, and leaves it partly filled, with O)", "on_the_relaxed_bare_face": "each element's outermost atom lies at a depth of 0.0 Å for O, 1.1 Å for Ta and 1.1 Å for Gd", "note": "The lattice lengths are the unstrained crystal's, and the bare levels the strained film's.", "hse06_gap_eV": 5.6, "r2scan_rvv10_gap_without_spin_orbit_coupling_eV": 4.54, "spin_orbit_coupling_included": true, "bare_ionisation_energy_eV": 8.57, "bare_electron_affinity_eV": 2.96}, "fit": "3 cells of GdTaO₄(001) on 4 of BaTiO₃(010), with [010] along [001], in 90.3 Å² and 266 atoms; the film is strained by +4.1% and +3.0% in the plane and −2.2% along its normal", "values": {"valence_offset_eV": -0.72, "conduction_offset_eV": 1.37, "work_of_separation_J_per_m2": 1.7, "shortest_distance_across_A": 2.11, "interface_dipole_eV": 0.86, "alignment": "straddling (type I), with the lower conduction edge in BaTiO₃ and the higher valence edge in BaTiO₃"}, "standard_errors": {}, "definitions": {"valence_offset_eV": "The film's valence edge less the substrate's.", "conduction_offset_eV": "The film's conduction edge less the substrate's.", "work_of_separation_J_per_m2": "The energy to part the interface into two relaxed slabs, with the film still strained.", "shortest_distance_across_A": "The shortest distance between an atom of the substrate and one of the film.", "interface_dipole_eV": "How far joining raises the film's levels against the substrate's, from where a common vacuum level puts them."}, "search": ["the learned potential PET-MAD, with D3's dispersion, relaxed 32 placings, and has a work of separation of 1.75 J/m² for this one", "BaTiO₃ ends, before relaxing and in one cell of its face, in O, BaTiO at 1.4 Å, O₂ at 2.8 Å (the cut goes through a plane of O₂, and leaves it partly filled, with O)", "GdTaO₄ ends, before relaxing and in one cell of its face, in O, O at 0.5 Å, GdTa at 1.3 Å, O at 2.1 Å (the cut goes through a plane of O₂, and leaves it partly filled, with O)", "the potential has no spin, and was given Y in place of Gd"], "other_endings": [], "bonding": "shortest distance across 2.11 Å (O–Ti, the film's atom first); contacts within 1.17 times their covalent radii and 0.7 Å of both atoms' shortest: O–Ti 4.4 per nm² at 2.11–2.27 Å, Gd–O 6.6 per nm² at 2.19–2.93 Å, Ta–O 1.1 per nm² at 2.29 Å, O–Ba 4.4 per nm² at 2.45–2.69 Å, Ta–Ba 1.1 per nm² at 3.38 Å", "structure": {"cell_A": [[0.0, 5.683, 0.0], [-15.886, 0.0, 0.0], [0.0, 0.0, 51.2]], "symbols": "O Ba Ti O O O Ba Ti O O O Ba Ti O O O Ba Ti O O O Ba Ti O O O Ba Ti O O O Ba Ti O O O Ba Ti O O O Ba Ti O O O Ba Ti O O O Ba Ti O O O Ba Ti O O O Ba Ti O O O Ba Ti O O O Ba Ti O O O Ba Ti O O O Ba Ti O O O Ba Ti O O O Ba Ti O O O Ba Ti O O O Ba Ti O O O Ba Ti O O O Ba Ti O O O Ba Ti O O O Ba Ti O O O Ba Ti O O O Ba Ti O O O Ba Ti O O O O Gd Ta O O O O Gd Ta O O O O Gd Ta O O O O Gd Ta O O O O Gd Ta O O O O Gd Ta O O O O Gd Ta O O O O Gd Ta O O O O Gd Ta O O O O Gd Ta O O O O Gd Ta O O O O Gd Ta O O O O Gd Ta O O O O Gd Ta O O O O Gd Ta O O O O Gd Ta O O O O Gd Ta O O O O Gd Ta O O O O Gd Ta O O O O Gd Ta O O O O Gd Ta O O", "substrate_atoms": 140, "positions_from_the_learned_potential_A": [[-9.93, 1.42, 6.71], [-11.91, 0.01, 7.77], [-9.92, 2.63, 7.95], [-11.92, 3.01, 7.87], [-9.93, 1.51, 9.37], [-9.93, 4.43, 9.25], [-11.91, 2.85, 10.75], [-9.92, 5.6, 10.7], [-11.92, 0.06, 10.7], [-9.93, 4.35, 12.12], [-9.93, 1.51, 12.16], [-11.91, 0.01, 13.56], [-9.93, 2.78, 13.56], [-11.91, 2.92, 13.56], [-9.93, 1.51, 14.95], [-9.93, 4.35, 15.0], [-11.91, 2.85, 16.39], [-9.93, 5.62, 16.39], [-11.91, 0.08, 16.39], [-9.93, 4.35, 17.79], [-9.93, 1.51, 17.83], [-11.91, 0.01, 19.23], [-9.93, 2.78, 19.23], [-11.91, 2.92, 19.23], [-9.94, 1.52, 20.61], [-9.95, 4.37, 20.65], [-11.95, 2.84, 22.13], [-10.01, 5.62, 22.05], [-11.92, 0.09, 22.07], [-9.93, 4.39, 23.42], [-9.95, 1.5, 23.48], [-11.82, 5.64, 24.96], [-9.87, 2.74, 24.9], [-11.73, 3.03, 25.03], [-9.85, 1.53, 26.25], [-5.96, 1.42, 6.71], [-7.94, 0.01, 7.77], [-5.95, 2.63, 7.95], [-7.95, 3.01, 7.87], [-5.96, 1.51, 9.37], [-5.96, 4.43, 9.25], [-7.94, 2.85, 10.75], [-5.95, 5.6, 10.7], [-7.95, 0.06, 10.7], [-5.96, 4.35, 12.12], [-5.96, 1.51, 12.16], [-7.94, 0.01, 13.56], [-5.96, 2.78, 13.56], [-7.94, 2.92, 13.56], [-5.96, 1.51, 14.95], [-5.96, 4.35, 15.0], [-7.94, 2.85, 16.39], [-5.96, 5.62, 16.39], [-7.94, 0.08, 16.39], [-5.96, 4.35, 17.79], [-5.96, 1.51, 17.83], [-7.94, 0.01, 19.23], [-5.96, 2.78, 19.23], [-7.94, 2.92, 19.23], [-5.94, 1.5, 20.57], [-5.94, 4.35, 20.66], [-7.98, 2.86, 21.97], [-6.02, 5.64, 22.04], [-7.92, 0.08, 22.02], [-5.95, 4.42, 23.47], [-5.94, 1.55, 23.33], [-7.99, 0.02, 24.76], [-6.12, 2.72, 24.79], [-7.94, 2.9, 24.59], [-6.11, 1.32, 25.92], [-1.99, 1.42, 6.71], [-3.97, 0.01, 7.77], [-1.98, 2.63, 7.95], [-3.98, 3.01, 7.87], [-1.99, 1.51, 9.37], [-1.99, 4.43, 9.25], [-3.97, 2.85, 10.75], [-1.98, 5.6, 10.7], [-3.97, 0.06, 10.7], [-1.99, 4.35, 12.12], [-1.99, 1.51, 12.16], [-3.97, 0.01, 13.56], [-1.99, 2.78, 13.56], [-3.97, 2.92, 13.56], [-1.99, 1.51, 14.95], [-1.99, 4.35, 15.0], [-3.97, 2.85, 16.39], [-1.99, 5.62, 16.39], [-3.97, 0.08, 16.39], [-1.99, 4.35, 17.79], [-1.99, 1.51, 17.83], [-3.97, 0.01, 19.23], [-1.99, 2.78, 19.23], [-3.97, 2.92, 19.23], [-1.97, 1.53, 20.62], [-1.95, 4.36, 20.7], [-3.98, 2.86, 22.03], [-2.02, 5.62, 22.08], [-3.91, 0.07, 22.05], [-1.95, 4.36, 23.51], [-1.98, 1.55, 23.53], [-4.03, 0.02, 24.85], [-2.23, 2.75, 24.98], [-4.07, 2.94, 24.91], [-2.01, 1.53, 26.23], [-13.9, 1.42, 6.71], [-15.88, 0.01, 7.77], [-13.89, 2.63, 7.95], [-0.0, 3.01, 7.87], [-13.9, 1.51, 9.37], [-13.9, 4.43, 9.25], [-15.88, 2.85, 10.75], [-13.89, 5.6, 10.7], [-0.0, 0.06, 10.7], [-13.9, 4.35, 12.12], [-13.9, 1.51, 12.16], [0.0, 0.01, 13.56], [-13.9, 2.78, 13.56], [0.0, 2.92, 13.56], [-13.9, 1.51, 14.95], [-13.9, 4.35, 15.0], [0.0, 2.85, 16.39], [-13.9, 5.62, 16.39], [0.0, 0.08, 16.39], [-13.9, 4.35, 17.79], [-13.9, 1.51, 17.83], [0.0, 0.01, 19.23], [-13.9, 2.78, 19.23], [0.0, 2.92, 19.23], [-13.9, 1.56, 20.64], [-13.9, 4.37, 20.7], [-15.87, 2.83, 22.14], [-13.93, 5.57, 22.11], [-15.85, 0.12, 22.1], [-13.89, 4.39, 23.49], [-13.83, 1.54, 23.8], [-0.05, 5.61, 24.88], [-13.78, 2.69, 25.28], [-15.64, 2.84, 25.51], [-13.32, 1.55, 26.66], [-5.39, 3.76, 44.49], [-8.84, 0.47, 44.11], [-7.39, 2.03, 43.2], [-9.97, 4.91, 43.32], [-6.11, 0.32, 42.62], [-8.67, 3.9, 42.2], [-5.9, 3.28, 41.9], [-8.58, 1.28, 41.49], [-7.13, 5.08, 40.77], [-9.83, 2.51, 40.75], [-5.7, 1.27, 39.98], [-8.45, 3.23, 39.48], [-5.53, 3.97, 39.46], [-8.24, 0.2, 38.93], [-6.83, 2.08, 38.19], [-9.47, 4.67, 38.19], [-5.41, 0.2, 37.44], [-8.12, 3.99, 36.87], [-10.5, 3.21, 36.92], [-7.92, 1.31, 36.34], [-6.51, 5.11, 35.6], [-9.15, 2.53, 35.6], [-10.39, 1.32, 34.85], [-7.81, 3.21, 34.28], [-10.18, 3.99, 34.33], [-7.6, 0.2, 33.76], [-6.19, 2.08, 33.01], [-8.84, 4.67, 33.01], [-10.07, 0.2, 32.26], [-7.52, 3.97, 31.68], [-9.87, 3.13, 31.79], [-7.33, 1.26, 31.19], [-5.92, 5.1, 30.49], [-8.65, 2.41, 30.46], [-9.82, 1.25, 29.58], [-7.2, 3.01, 29.16], [-9.5, 3.89, 29.21], [-7.15, 0.14, 28.54], [-5.64, 1.89, 27.95], [-8.01, 4.3, 27.86], [-9.36, 4.26, 26.53], [-6.57, 3.75, 26.71], [-10.69, 3.76, 44.49], [-14.13, 0.47, 44.11], [-12.69, 2.03, 43.2], [-15.26, 4.91, 43.32], [-11.4, 0.32, 42.62], [-13.96, 3.9, 42.2], [-11.19, 3.28, 41.9], [-13.87, 1.28, 41.49], [-12.42, 5.08, 40.77], [-15.13, 2.51, 40.75], [-11.0, 1.27, 39.98], [-13.75, 3.23, 39.48], [-10.82, 3.97, 39.46], [-13.53, 0.2, 38.93], [-12.12, 2.08, 38.19], [-14.77, 4.67, 38.19], [-10.71, 0.2, 37.44], [-13.42, 3.99, 36.87], [-15.79, 3.21, 36.92], [-13.21, 1.31, 36.34], [-11.8, 5.11, 35.6], [-14.45, 2.53, 35.6], [-15.68, 1.32, 34.85], [-13.1, 3.21, 34.28], [-15.48, 3.99, 34.33], [-12.89, 0.2, 33.76], [-11.48, 2.08, 33.01], [-14.13, 4.67, 33.01], [-15.37, 0.2, 32.26], [-12.78, 4.04, 31.73], [-15.16, 3.21, 31.71], [-12.6, 1.37, 31.19], [-11.18, 5.13, 30.37], [-13.73, 2.63, 30.4], [-14.8, 1.4, 29.4], [-12.38, 3.38, 29.26], [-14.85, 4.21, 29.19], [-12.19, 0.33, 28.6], [-11.19, 2.17, 27.9], [-13.96, 5.46, 27.96], [-15.59, 0.31, 27.26], [-13.56, 4.35, 26.53], [-0.1, 3.76, 44.49], [-3.54, 0.47, 44.11], [-2.09, 2.03, 43.2], [-4.67, 4.91, 43.32], [-0.81, 0.32, 42.62], [-3.37, 3.9, 42.2], [-0.6, 3.28, 41.9], [-3.28, 1.28, 41.49], [-1.83, 5.08, 40.77], [-4.54, 2.51, 40.75], [-0.4, 1.27, 39.98], [-3.16, 3.23, 39.48], [-0.23, 3.97, 39.46], [-2.94, 0.2, 38.93], [-1.53, 2.08, 38.19], [-4.18, 4.67, 38.19], [-0.12, 0.2, 37.44], [-2.83, 3.99, 36.87], [-5.2, 3.21, 36.92], [-2.62, 1.31, 36.34], [-1.21, 5.11, 35.6], [-3.86, 2.53, 35.6], [-5.09, 1.32, 34.85], [-2.51, 3.21, 34.28], [-4.89, 3.99, 34.33], [-2.3, 0.2, 33.76], [-0.89, 2.08, 33.01], [-3.54, 4.67, 33.01], [-4.78, 0.2, 32.26], [-2.23, 3.99, 31.7], [-4.59, 3.21, 31.75], [-2.01, 1.34, 31.26], [-0.61, 5.11, 30.52], [-3.26, 2.49, 30.45], [-4.5, 1.22, 29.81], [-1.88, 3.31, 29.21], [-4.33, 3.82, 29.11], [-1.8, 0.39, 28.87], [-0.5, 2.25, 27.71], [-2.93, 4.85, 28.07], [-4.25, 0.22, 27.39], [-2.12, 4.18, 26.52]], "relaxed_positions_A": [[-9.93, 1.42, 6.71], [-11.91, 0.01, 7.77], [-9.92, 2.63, 7.95], [-11.92, 3.01, 7.87], [-9.93, 1.51, 9.37], [-9.93, 4.43, 9.25], [-11.91, 2.85, 10.75], [-9.92, 5.6, 10.7], [-11.92, 0.06, 10.7], [-9.93, 4.35, 12.12], [-9.93, 1.51, 12.16], [-11.91, 0.01, 13.56], [-9.93, 2.78, 13.56], [-11.91, 2.92, 13.56], [-9.93, 1.51, 14.95], [-9.93, 4.35, 15.0], [-11.91, 2.85, 16.39], [-9.93, 5.62, 16.39], [-11.91, 0.08, 16.39], [-9.93, 4.35, 17.79], [-9.93, 1.51, 17.83], [-11.91, 0.01, 19.23], [-9.93, 2.78, 19.23], [-11.91, 2.92, 19.23], [-9.94, 1.52, 20.61], [-9.95, 4.36, 20.66], [-11.95, 2.84, 22.13], [-10.0, 5.62, 22.05], [-11.92, 0.09, 22.07], [-9.95, 4.38, 23.43], [-9.95, 1.49, 23.47], [-11.82, 5.64, 24.96], [-9.86, 2.73, 24.9], [-11.73, 3.0, 25.06], [-9.82, 1.49, 26.22], [-5.96, 1.42, 6.71], [-7.94, 0.01, 7.77], [-5.95, 2.63, 7.95], [-7.95, 3.01, 7.87], [-5.96, 1.51, 9.37], [-5.96, 4.43, 9.25], [-7.94, 2.85, 10.75], [-5.95, 5.6, 10.7], [-7.95, 0.06, 10.7], [-5.96, 4.35, 12.12], [-5.96, 1.51, 12.16], [-7.94, 0.01, 13.56], [-5.96, 2.78, 13.56], [-7.94, 2.92, 13.56], [-5.96, 1.51, 14.95], [-5.96, 4.35, 15.0], [-7.94, 2.85, 16.39], [-5.96, 5.62, 16.39], [-7.94, 0.08, 16.39], [-5.96, 4.35, 17.79], [-5.96, 1.51, 17.83], [-7.94, 0.01, 19.23], [-5.96, 2.78, 19.23], [-7.94, 2.92, 19.23], [-5.94, 1.5, 20.58], [-5.94, 4.35, 20.66], [-7.98, 2.86, 21.97], [-6.01, 5.64, 22.03], [-7.92, 0.07, 22.02], [-5.94, 4.43, 23.47], [-5.94, 1.55, 23.31], [-7.99, 0.01, 24.77], [-6.11, 2.72, 24.77], [-7.95, 2.9, 24.58], [-6.1, 1.32, 25.9], [-1.99, 1.42, 6.71], [-3.97, 0.01, 7.77], [-1.98, 2.63, 7.95], [-3.98, 3.01, 7.87], [-1.99, 1.51, 9.37], [-1.99, 4.43, 9.25], [-3.97, 2.85, 10.75], [-1.98, 5.6, 10.7], [-3.97, 0.06, 10.7], [-1.99, 4.35, 12.12], [-1.99, 1.51, 12.16], [-3.97, 0.01, 13.56], [-1.99, 2.78, 13.56], [-3.97, 2.92, 13.56], [-1.99, 1.51, 14.95], [-1.99, 4.35, 15.0], [-3.97, 2.85, 16.39], [-1.99, 5.62, 16.39], [-3.97, 0.08, 16.39], [-1.99, 4.35, 17.79], [-1.99, 1.51, 17.83], [-3.97, 0.01, 19.23], [-1.99, 2.78, 19.23], [-3.97, 2.92, 19.23], [-1.97, 1.52, 20.62], [-1.95, 4.36, 20.7], [-3.97, 2.86, 22.03], [-2.01, 5.62, 22.07], [-3.91, 0.07, 22.04], [-1.95, 4.36, 23.51], [-1.98, 1.55, 23.52], [-4.02, 0.02, 24.85], [-2.22, 2.75, 24.96], [-4.07, 2.94, 24.91], [-2.0, 1.53, 26.22], [-13.9, 1.42, 6.71], [-15.88, 0.01, 7.77], [-13.89, 2.63, 7.95], [-0.0, 3.01, 7.87], [-13.9, 1.51, 9.37], [-13.9, 4.43, 9.25], [-15.88, 2.85, 10.75], [-13.89, 5.6, 10.7], [-0.0, 0.06, 10.7], [-13.9, 4.35, 12.12], [-13.9, 1.51, 12.16], [0.0, 0.01, 13.56], [-13.9, 2.78, 13.56], [0.0, 2.92, 13.56], [-13.9, 1.51, 14.95], [-13.9, 4.35, 15.0], [0.0, 2.85, 16.39], [-13.9, 5.62, 16.39], [0.0, 0.08, 16.39], [-13.9, 4.35, 17.79], [-13.9, 1.51, 17.83], [0.0, 0.01, 19.23], [-13.9, 2.78, 19.23], [0.0, 2.92, 19.23], [-13.9, 1.55, 20.65], [-13.9, 4.36, 20.71], [-15.86, 2.83, 22.14], [-13.92, 5.58, 22.11], [-15.85, 0.11, 22.1], [-13.88, 4.38, 23.51], [-13.82, 1.53, 23.78], [-0.05, 5.61, 24.88], [-13.78, 2.69, 25.24], [-15.64, 2.85, 25.47], [-13.37, 1.54, 26.65], [-5.42, 3.78, 44.53], [-8.86, 0.49, 44.15], [-7.41, 2.05, 43.24], [-9.99, 4.93, 43.37], [-6.13, 0.34, 42.66], [-8.69, 3.92, 42.24], [-5.92, 3.3, 41.94], [-8.6, 1.3, 41.54], [-7.15, 5.1, 40.82], [-9.86, 2.53, 40.8], [-5.72, 1.29, 40.02], [-8.48, 3.25, 39.52], [-5.55, 3.99, 39.5], [-8.26, 0.22, 38.97], [-6.85, 2.1, 38.23], [-9.5, 4.69, 38.23], [-5.44, 0.22, 37.48], [-8.15, 4.01, 36.91], [-10.52, 3.23, 36.97], [-7.94, 1.33, 36.39], [-6.53, 5.13, 35.64], [-9.18, 2.55, 35.64], [-10.41, 1.33, 34.9], [-7.83, 3.23, 34.32], [-10.21, 4.01, 34.38], [-7.62, 0.22, 33.8], [-6.21, 2.1, 33.06], [-8.86, 4.69, 33.05], [-10.09, 0.22, 32.31], [-7.54, 4.0, 31.73], [-9.89, 3.17, 31.82], [-7.36, 1.28, 31.2], [-5.93, 5.1, 30.5], [-8.67, 2.46, 30.47], [-9.84, 1.31, 29.59], [-7.2, 3.1, 29.19], [-9.51, 3.94, 29.22], [-7.18, 0.2, 28.51], [-5.64, 1.93, 27.95], [-8.02, 4.34, 27.87], [-9.39, 4.22, 26.54], [-6.61, 3.77, 26.72], [-10.71, 3.78, 44.53], [-14.16, 0.49, 44.15], [-12.71, 2.05, 43.24], [-15.29, 4.93, 43.37], [-11.43, 0.34, 42.66], [-13.99, 3.92, 42.24], [-11.22, 3.3, 41.94], [-13.9, 1.3, 41.54], [-12.45, 5.1, 40.82], [-15.15, 2.53, 40.8], [-11.02, 1.29, 40.02], [-13.77, 3.25, 39.52], [-10.85, 3.99, 39.5], [-13.56, 0.22, 38.97], [-12.15, 2.1, 38.23], [-14.79, 4.69, 38.23], [-10.73, 0.22, 37.48], [-13.44, 4.01, 36.91], [-15.82, 3.23, 36.97], [-13.24, 1.33, 36.39], [-11.83, 5.13, 35.64], [-14.47, 2.55, 35.64], [-15.71, 1.33, 34.9], [-13.13, 3.23, 34.32], [-15.5, 4.01, 34.38], [-12.92, 0.22, 33.8], [-11.51, 2.1, 33.06], [-14.16, 4.69, 33.05], [-15.39, 0.22, 32.31], [-12.8, 4.05, 31.78], [-15.17, 3.23, 31.74], [-12.63, 1.37, 31.21], [-11.2, 5.16, 30.39], [-13.75, 2.65, 30.42], [-14.81, 1.39, 29.44], [-12.4, 3.4, 29.3], [-14.85, 4.19, 29.19], [-12.2, 0.37, 28.57], [-11.21, 2.23, 27.84], [-13.97, 5.46, 27.97], [-15.6, 0.29, 27.27], [-13.55, 4.34, 26.55], [-0.12, 3.78, 44.53], [-3.56, 0.49, 44.15], [-2.12, 2.05, 43.24], [-4.7, 4.93, 43.37], [-0.84, 0.34, 42.66], [-3.4, 3.92, 42.24], [-0.63, 3.3, 41.94], [-3.3, 1.3, 41.54], [-1.86, 5.1, 40.82], [-4.56, 2.53, 40.8], [-0.43, 1.29, 40.02], [-3.18, 3.25, 39.52], [-0.26, 3.99, 39.5], [-2.97, 0.22, 38.97], [-1.55, 2.1, 38.23], [-4.2, 4.69, 38.23], [-0.14, 0.22, 37.48], [-2.85, 4.01, 36.91], [-5.23, 3.23, 36.97], [-2.65, 1.33, 36.39], [-1.24, 5.13, 35.64], [-3.88, 2.55, 35.64], [-5.12, 1.33, 34.9], [-2.53, 3.23, 34.32], [-4.91, 4.01, 34.38], [-2.33, 0.22, 33.8], [-0.92, 2.1, 33.06], [-3.57, 4.69, 33.05], [-4.8, 0.22, 32.31], [-2.25, 4.01, 31.74], [-4.6, 3.24, 31.77], [-2.04, 1.35, 31.27], [-0.62, 5.14, 30.52], [-3.27, 2.53, 30.47], [-4.5, 1.25, 29.84], [-1.88, 3.36, 29.23], [-4.32, 3.84, 29.12], [-1.81, 0.45, 28.86], [-0.47, 2.29, 27.71], [-2.91, 4.87, 28.07], [-4.26, 0.2, 27.39], [-2.11, 4.18, 26.52]], "largest_force_eV_per_A": 0.013}, "notes_on_the_results": {"warnings": ["BaTiO₃'s bare levels, and so the dipole, are those of its partly filled plane, and may be far from a real surface's. So may the line-up, where the crystals hardly bond.", "In the slab of GdTaO₄, the elements' potentials have shifted from the bulk's by amounts that differ by 0.40 eV, and their mean places its edges.", "GdTaO₄'s bare levels, and so the dipole, are those of its partly filled plane, and may be far from a real surface's. So may the line-up, where the crystals hardly bond.", "The joined cell has rearranged, moving an atom of O in GdTaO₄ by 1.8 Å, and another search could end elsewhere.", "Alone, the slab of GdTaO₄ has rearranged, moving an atom of O by 2.3 Å. Its bare levels are that slab's, and the work is measured against it."]}, "run_times": ["structure search with the learned potential PET-MAD and D3 (266 atoms): 1,169 s on 16 vCPUs (AMD EPYC).", "r²SCAN+rVV10 potentials and edges of a bulk crystal in our DFT code (5 atoms): 17 s on 16 vCPUs (Intel Xeon).", "HSE06 band edges of a bulk crystal in our DFT code (5 atoms): 19 s on 16 vCPUs (Intel Xeon).", "r²SCAN+rVV10 potentials and edges of a bulk crystal in our DFT code (12 atoms): 5 s on 16 vCPUs (AMD EPYC).", "HSE06 band edges of a bulk crystal in our DFT code (12 atoms): 31 s on 16 vCPUs (AMD EPYC).", "r²SCAN+rVV10 relaxation of a slab in our DFT code, 3 runs (126 to 266 atoms): 1,397 to 23,753 s each on 16 vCPUs (AMD EPYC, Intel Xeon).", "r²SCAN+rVV10 single point of a slab in our DFT code, 2 runs (126 to 266 atoms): 176 to 3,061 s each on 16 vCPUs (AMD EPYC).", "r²SCAN+rVV10 relaxation of a slab in our DFT code (140 atoms): 458 s on 16 vCPUs (Intel Xeon).", "r²SCAN+rVV10 single point of a slab in our DFT code (140 atoms): 73 s on 16 vCPUs (AMD EPYC)."]}